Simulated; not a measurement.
{"material": "Pm-3m CoAl(111) on R-3m Sr₃P₂O₈(0001)", "family": "metals on semiconductors and insulators", "design": {"substrate": "Sr3P2O8", "film": "CoAl", "fit": 1}, "method": "One abrupt interface between two stoichiometric slabs in vacuum, at 0 K, with the film strained to the substrate. Indices are on the axes of each space group's standard setting. Each crystal was relaxed beforehand in r²SCAN+rVV10 in VASP. The learned potential PET-MAD ranked its faces and endings, and with D3 chose the arrangement, and but for magnetic metals and some other magnets set the film's thinning and inner displacements and each slab's far face, which DFT holds as they are. r²SCAN+rVV10 in our DFT code (PAW, 480 eV, dipole correction) relaxed up to 6 Å on each side of the interface, and the same atoms of each slab alone, for up to three pairs of endings. The values are those of the pair with the highest work of separation less the cost of its two cuts, which is the potential's less what the bare slabs gain in DFT. Band edges are those of the unstrained bulk crystals in HSE06, plus any spin–orbit shift from r²SCAN in VASP, lined up by the atoms' potentials in each slab's middle, and followed to the interface along any field there.", "check_against_measurements": {"summary": "The barriers were compared with published measurements on 249 pairs, whatever face was measured and with a pair's two barriers related by its measured gap, and were 0.45 eV off for electrons and 0.53 for holes (root mean square), with the largest misses on wide gaps. Their differences between two substrates under one metal beat predicting none, though for electrons only narrowly without the gaps of over 5 eV, but those between two metals on one substrate didn't: they were 0.44 eV off against 0.38, though 70% of those measured at 0.2 eV or more had the right sign. The works were compared with those of 62 pairs, mostly from liquid drops on ceramics or glass and then raised by 28% (the median by which the solid metals' calculated surface energies exceed their liquids' measured surface tensions), and were 0.76 J/m² too high on average, most of all on nitrides, SiC and diamond, and their differences were worse than predicting none (1.04 against 0.54 J/m²). The dipole is unchecked. Where two metals' barriers were calculated to differ by 0.65 eV or more, the measured difference was typically a third of that, so a ranking of metals is the calculation's, and may not hold in real contacts. The 25 electron barriers that were calculated at 0.6 eV or less, with 1.5 eV or more for holes, were 0.5 eV too low on average. About a fifth of the library was added after this comparison: most of its magnets, ordered alloys and semimetals, every crystal of over 24 atoms, and those with Pr, Nd or a noble gas. Eleven electron barriers with those metals, seven of them Cr's, were then 0.77 eV off, or 0.43 without Cr on BN, which was 2.2 eV too low. Three more were stopped unfinished.", "properties": {"electron barrier": {"bar": "missed, with an error in a change of substrate of 0.63 eV, against a bar of 0.40 and 1.31 for predicting no change", "least_change_taken_as_resolved": "0.65 eV"}, "hole barrier": {"bar": "missed, with an error in a change of substrate of 0.80 eV, against a bar of 0.40 and 1.71 for predicting no change", "least_change_taken_as_resolved": "0.8 eV"}}, "failed": {"a barrier's change between two metals on one substrate": "an error of 0.44 eV, against a bar of 0.40 and 0.38 for predicting no change", "work of separation": "an error in a change of 1.04 J/m², against a bar of 0.45 and 0.54 for predicting no change"}}, "known_limit": "Against measurements of liquid metals on crystals with a gap, this method's works of separation did worse than predicting no change. They are those of ideal, clean faces, and can be many times the measured ones, above all on diamond, SiC and nitrides. Our DFT code often warns that a k-mesh, which is shifted off Γ, lacks the crystal's symmetry. For 107 bulk crystals with that warning, the HSE06 gaps were within 0.1 eV of VASP's. Its effect on the slabs is untested.", "warnings": ["Nothing tests how far the two crystals would react in time, or whether this interface could be grown. Other faces, endings or oxygen contents can give very different values."], "caution": "Some of these results are doubtful; see the notes after them.", "substrate": {"formula": "Sr3P2O8", "space_group": "R-3m", "lattice_lengths_A": [5.363, 5.363, 19.742], "face": "(0001)", "cells_in_the_ending": 1, "outer_planes_before_relaxing": "Sr, O₃ at 0.5 Å, P at 1.1 Å, SrO₂ at 2.5 Å", "on_the_relaxed_bare_face": "each element's outermost atom lies at a depth of 0.0 Å for Sr, 0.3 Å for O and 0.9 Å for P", "hse06_gap_eV": 7.53, "r2scan_rvv10_gap_without_spin_orbit_coupling_eV": 6.48, "spin_orbit_coupling_included": true, "bare_ionisation_energy_eV": 5.42, "bare_electron_affinity_eV": -2.11}, "film": {"formula": "CoAl", "space_group": "Pm-3m", "lattice_lengths_A": [2.817, 2.817, 2.817], "face": "(111)", "cells_in_the_ending": 1, "outer_planes_before_relaxing": "Co, Al at 0.8 Å, Co at 1.6 Å, Al at 2.4 Å", "on_the_relaxed_bare_face": "each element's outermost atom lies at a depth of 0.0 Å for Co and 0.6 Å for Al", "note": "The lattice lengths are the unstrained crystal's, and the bare levels the strained film's.", "bare_work_function_eV": 4.51}, "fit": "7 cells of CoAl(111) on 4 of Sr₃P₂O₈(0001), with [3-1-2] along [1-210], in 99.6 Å² and 268 atoms; the film is strained by +1.8% and +1.8% in the plane and −0.3% along its normal", "values": {"electron_barrier_eV": 3.83, "hole_barrier_eV": 3.71, "work_of_separation_J_per_m2": 0.73, "shortest_distance_across_A": 1.94, "interface_dipole_eV": 2.8}, "standard_errors": {}, "definitions": {"electron_barrier_eV": "The substrate's conduction edge less the Fermi level.", "hole_barrier_eV": "The Fermi level less the substrate's valence edge.", "work_of_separation_J_per_m2": "The energy to part the interface into two relaxed slabs, with the film still strained.", "shortest_distance_across_A": "The shortest distance between an atom of the substrate and one of the film.", "interface_dipole_eV": "How far joining raises the film's levels against the substrate's, from where a common vacuum level puts them."}, "search": ["the learned potential PET-MAD, with D3's dispersion, relaxed 32 placings of 2 pairs of endings, and has a work of separation of 0.74 J/m² for this one", "Sr₃P₂O₈ ends, before relaxing and in one cell of its face, in Sr, O₃ at 0.5 Å, P at 1.1 Å, SrO₂ at 2.5 Å", "CoAl ends, before relaxing and in one cell of its face, in Co, Al at 0.8 Å, Co at 1.6 Å, Al at 2.4 Å"], "other_endings": ["in the same DFT with CoAl ending in Al, Co at 0.8 Å, Al at 1.6 Å, Co at 2.4 Å, which ranks 0.18 J/m² behind: electron barrier 3.36 eV, hole barrier 4.17 eV, dipole +3.53 eV and work of separation 0.56 J/m², with a bare work function of 4.78 eV for CoAl and Al–O nearest across (its joined cell's furthest atom, of O, moved 0.91 Å)"], "bonding": "shortest distance across 1.94 Å (Co–O, the film's atom first); contacts within 1.17 times their covalent radii and 0.7 Å of both atoms' shortest: Co–O 3.0 per nm² at 1.94–1.95 Å, Co–Sr 4.0 per nm² at 2.73–3.20 Å, Al–Sr 3.0 per nm² at 3.44–3.46 Å", "structure": {"cell_A": [[10.727, 0.0, 0.0], [-5.363, 9.289, 0.0], [0.0, 0.0, 46.08]], "symbols": "Sr O O O P O Sr O P O O O Sr Sr O O O P O Sr O P O O O Sr Sr O O O P O Sr O P O O O Sr Sr O O O P O Sr O P O O O Sr Sr O O O P O Sr O P O O O Sr Sr O O O P O Sr O P O O O Sr Sr O O O P O Sr O P O O O Sr Sr O O O P O Sr O P O O O Sr Sr O O O P O Sr O P O O O Sr Sr O O O P O Sr O P O O O Sr Sr O O O P O Sr O P O O O Sr Sr O O O P O Sr O P O O O Sr Al Co Al Co Al Co Al Co Al Co Al Co Al Co Al Co Al Co Al Co Al Co Al Co Al Co Al Co Al Co Al Co Al Co Al Co Al Co Al Co Al Co Al Co Al Co Al Co Al Co Al Co Al Co Al Co Al Co Al Co Al Co Al Co Al Co Al Co Al Co Al Co Al Co Al Co Al Co Al Co Al Co Al Co Al Co Al Co Al Co Al Co Al Co Al Co Al Co Al Co Al Co Al Co Al Co Al Co Al Co Al Co", "substrate_atoms": 156, "positions_from_the_learned_potential_A": [[-5.36, 9.29, 7.05], [3.94, 2.27, 7.43], [1.43, 2.28, 7.43], [2.67, 0.1, 7.42], [2.68, 1.55, 7.96], [5.36, 9.28, 9.36], [0.0, 3.1, 9.37], [2.68, 1.54, 9.5], [5.36, 9.29, 10.9], [1.42, 3.92, 11.41], [-1.42, 3.91, 11.41], [0.0, 1.46, 11.4], [2.68, 1.55, 11.93], [-0.0, 3.1, 13.48], [1.26, 0.73, 14.02], [4.11, 0.73, 14.02], [2.68, 3.19, 14.02], [2.68, 4.64, 14.55], [0.0, 3.1, 15.91], [2.68, 1.55, 16.0], [2.68, 4.64, 16.08], [0.0, 3.1, 17.44], [-1.26, 2.37, 17.97], [1.26, 2.37, 17.97], [-0.0, 4.55, 17.97], [-2.68, 4.64, 18.51], [2.68, 1.55, 20.06], [1.24, 3.84, 20.7], [-1.29, 3.77, 20.6], [0.01, 1.63, 20.57], [-0.03, 3.07, 21.14], [2.76, 1.97, 22.55], [-0.05, 0.13, 22.62], [-0.14, 2.94, 22.67], [2.83, 1.53, 24.02], [1.54, 0.81, 24.41], [4.05, 0.71, 24.34], [2.88, 2.82, 24.94], [0.39, 3.03, 25.07], [-2.68, 4.64, 7.05], [1.26, 6.91, 7.43], [-1.25, 6.93, 7.43], [-0.01, 4.75, 7.42], [-0.0, 6.19, 7.96], [8.04, 4.64, 9.36], [-2.68, 7.75, 9.37], [-0.0, 6.18, 9.5], [8.04, 4.64, 10.9], [-1.26, 8.56, 11.41], [-4.1, 8.56, 11.41], [-2.68, 6.1, 11.4], [-0.0, 6.19, 11.93], [-2.68, 7.74, 13.48], [-1.42, 5.37, 14.02], [1.42, 5.37, 14.02], [-0.0, 7.84, 14.02], [-0.0, 9.29, 14.55], [-2.68, 7.74, 15.91], [-0.0, 6.19, 16.0], [-0.0, 9.29, 16.08], [-2.68, 7.74, 17.44], [-3.94, 7.02, 17.97], [-1.42, 7.02, 17.97], [-2.68, 9.19, 17.97], [-5.36, 9.29, 18.51], [-0.0, 6.19, 20.06], [-1.42, 8.46, 20.65], [-3.96, 8.51, 20.54], [-2.74, 6.28, 20.62], [-2.72, 7.75, 21.1], [-0.46, 5.87, 22.54], [8.13, 4.47, 22.69], [-2.84, 7.81, 22.61], [-0.03, 6.01, 24.0], [-0.99, 5.25, 24.96], [1.36, 5.38, 24.24], [-0.0, 7.49, 24.39], [-2.63, 7.78, 24.89], [0.0, 9.29, 7.05], [9.3, 2.27, 7.43], [6.8, 2.28, 7.43], [8.03, 0.1, 7.42], [8.04, 1.55, 7.96], [-0.0, 9.28, 9.36], [5.37, 3.1, 9.37], [8.04, 1.54, 9.5], [-0.0, 9.29, 10.9], [6.78, 3.92, 11.41], [3.94, 3.91, 11.41], [5.36, 1.46, 11.4], [8.04, 1.55, 11.93], [5.36, 3.1, 13.48], [6.62, 0.73, 14.02], [9.47, 0.73, 14.02], [8.04, 3.19, 14.02], [8.04, 4.64, 14.55], [5.36, 3.1, 15.91], [8.04, 1.55, 16.0], [8.04, 4.64, 16.08], [5.36, 3.1, 17.44], [4.11, 2.37, 17.97], [6.62, 2.37, 17.97], [5.36, 4.55, 17.97], [2.68, 4.64, 18.51], [8.04, 1.55, 20.06], [6.7, 3.8, 20.63], [4.17, 3.81, 20.54], [5.44, 1.62, 20.65], [5.41, 3.1, 21.12], [7.97, 1.57, 23.15], [5.6, 0.02, 22.64], [5.38, 3.16, 22.65], [8.0, 1.56, 24.69], [6.93, 0.55, 25.2], [9.41, 1.12, 25.19], [7.69, 2.98, 25.22], [5.27, 3.43, 25.03], [2.68, 4.64, 7.05], [6.62, 6.91, 7.43], [4.12, 6.93, 7.43], [5.35, 4.75, 7.42], [5.36, 6.19, 7.96], [2.68, 4.64, 9.36], [2.68, 7.75, 9.37], [5.36, 6.18, 9.5], [2.68, 4.64, 10.9], [4.1, 8.56, 11.41], [1.26, 8.56, 11.41], [2.68, 6.1, 11.4], [5.36, 6.19, 11.93], [2.68, 7.74, 13.48], [3.94, 5.37, 14.02], [6.79, 5.37, 14.02], [5.36, 7.84, 14.02], [5.36, 9.29, 14.55], [2.68, 7.74, 15.91], [5.36, 6.19, 16.0], [5.36, 9.29, 16.08], [2.68, 7.74, 17.44], [1.42, 7.02, 17.97], [3.94, 7.02, 17.97], [2.68, 9.19, 17.97], [-0.0, 9.29, 18.51], [5.36, 6.19, 20.06], [3.92, 8.49, 20.64], [1.41, 8.48, 20.52], [2.65, 6.29, 20.64], [2.65, 7.76, 21.1], [4.94, 6.12, 22.57], [2.88, 4.56, 22.53], [2.52, 7.85, 22.62], [5.34, 6.34, 24.03], [4.23, 5.68, 24.96], [6.65, 5.61, 24.34], [5.37, 7.8, 24.41], [2.48, 7.48, 24.97], [3.23, 2.4, 39.03], [4.0, 0.19, 38.22], [1.7, 0.63, 37.56], [3.23, 2.4, 36.62], [4.0, 0.19, 35.87], [1.7, 0.63, 35.06], [3.23, 2.4, 34.25], [4.0, 0.19, 33.45], [1.7, 0.63, 32.64], [3.23, 2.41, 31.83], [4.0, 0.2, 31.02], [1.7, 0.64, 30.24], [3.22, 2.42, 29.39], [3.98, 0.23, 28.6], [1.64, 0.64, 27.72], [3.15, 2.41, 27.01], [-0.6, 1.07, 39.03], [5.53, 8.15, 38.22], [3.23, 8.59, 37.56], [-0.6, 1.07, 36.62], [5.53, 8.15, 35.87], [3.23, 8.59, 35.06], [-0.6, 1.07, 34.25], [5.53, 8.15, 33.45], [3.23, 8.59, 32.64], [-0.6, 1.07, 31.84], [5.52, 8.15, 31.02], [3.22, 8.58, 30.26], [-0.6, 1.05, 29.42], [5.55, 8.13, 28.6], [3.26, 8.51, 27.86], [9.98, 0.98, 27.06], [-2.9, 7.71, 39.03], [-2.13, 5.5, 38.22], [6.29, 5.94, 37.56], [-2.9, 7.71, 36.62], [-2.13, 5.5, 35.87], [6.29, 5.94, 35.06], [-2.9, 7.71, 34.25], [-2.13, 5.5, 33.45], [6.29, 5.94, 32.64], [-2.9, 7.71, 31.88], [-2.13, 5.48, 31.02], [6.29, 5.93, 30.25], [-2.9, 7.71, 29.58], [-2.13, 5.5, 28.61], [6.35, 5.86, 27.75], [-2.88, 7.69, 27.44], [0.93, 9.04, 39.03], [1.7, 6.82, 38.22], [-0.6, 7.27, 37.56], [0.93, 9.04, 36.62], [1.7, 6.82, 35.87], [-0.6, 7.27, 35.06], [0.93, 9.03, 34.25], [1.7, 6.82, 33.45], [-0.6, 7.26, 32.64], [0.93, 9.03, 31.84], [1.7, 6.82, 31.0], [-0.59, 7.27, 30.25], [0.93, 9.05, 29.41], [1.68, 6.83, 28.56], [-0.54, 7.42, 27.76], [1.06, 9.26, 27.03], [3.99, 6.38, 39.03], [4.76, 4.17, 38.22], [2.46, 4.61, 37.56], [4.0, 6.38, 36.62], [4.76, 4.17, 35.87], [2.46, 4.61, 35.06], [4.0, 6.38, 34.25], [4.76, 4.17, 33.45], [2.46, 4.61, 32.64], [3.99, 6.38, 31.83], [4.76, 4.17, 31.01], [2.46, 4.61, 30.21], [4.0, 6.37, 29.39], [4.77, 4.16, 28.58], [2.39, 4.63, 27.71], [4.11, 6.2, 27.02], [7.06, 3.73, 39.03], [7.83, 1.52, 38.22], [5.53, 1.96, 37.56], [7.06, 3.73, 36.62], [7.83, 1.51, 35.87], [5.53, 1.96, 35.06], [7.06, 3.73, 34.25], [7.83, 1.51, 33.45], [5.53, 1.96, 32.64], [7.06, 3.72, 31.84], [7.83, 1.51, 31.02], [5.53, 1.97, 30.26], [7.07, 3.73, 29.43], [7.84, 1.5, 28.62], [5.49, 1.99, 27.85], [7.25, 3.59, 27.09], [0.16, 5.05, 39.03], [0.93, 2.84, 38.22], [-1.37, 3.28, 37.56], [0.16, 5.05, 36.62], [0.93, 2.84, 35.87], [-1.37, 3.28, 35.06], [0.16, 5.05, 34.25], [0.93, 2.84, 33.45], [-1.37, 3.28, 32.64], [0.17, 5.05, 31.83], [0.93, 2.85, 31.01], [-1.35, 3.27, 30.26], [0.16, 5.06, 29.38], [0.92, 2.83, 28.58], [-1.32, 3.26, 27.87], [-0.13, 5.23, 27.0]], "relaxed_positions_A": [[-5.36, 9.29, 7.05], [3.94, 2.27, 7.43], [1.43, 2.28, 7.43], [2.67, 0.1, 7.42], [2.68, 1.55, 7.96], [5.36, 9.28, 9.36], [0.0, 3.1, 9.37], [2.68, 1.54, 9.5], [5.36, 9.29, 10.9], [1.42, 3.92, 11.41], [-1.42, 3.91, 11.41], [0.0, 1.46, 11.4], [2.68, 1.55, 11.93], [0.0, 3.1, 13.48], [1.26, 0.73, 14.02], [4.11, 0.73, 14.02], [2.68, 3.19, 14.02], [2.68, 4.64, 14.55], [0.0, 3.1, 15.91], [2.68, 1.55, 16.0], [2.68, 4.64, 16.08], [0.0, 3.1, 17.44], [-1.26, 2.37, 17.97], [1.26, 2.37, 17.97], [0.0, 4.55, 17.97], [-2.68, 4.64, 18.51], [2.68, 1.55, 20.06], [1.23, 3.8, 20.63], [-1.3, 3.78, 20.63], [-0.04, 1.62, 20.59], [-0.03, 3.06, 21.14], [2.76, 1.69, 22.43], [-0.04, 0.05, 22.66], [-0.06, 2.98, 22.67], [2.78, 1.55, 23.96], [1.52, 0.8, 24.44], [4.05, 0.84, 24.45], [2.75, 2.97, 24.58], [0.33, 3.15, 25.12], [-2.68, 4.64, 7.05], [1.26, 6.91, 7.43], [-1.25, 6.93, 7.43], [-0.01, 4.75, 7.42], [-0.0, 6.19, 7.96], [8.04, 4.64, 9.36], [-2.68, 7.75, 9.37], [-0.0, 6.18, 9.5], [8.04, 4.64, 10.9], [-1.26, 8.56, 11.41], [-4.1, 8.56, 11.41], [-2.68, 6.1, 11.4], [0.0, 6.19, 11.93], [-2.68, 7.74, 13.48], [-1.42, 5.37, 14.02], [1.42, 5.37, 14.02], [0.0, 7.84, 14.02], [0.0, 9.29, 14.55], [-2.68, 7.74, 15.91], [0.0, 6.19, 16.0], [0.0, 9.29, 16.08], [-2.68, 7.74, 17.44], [-3.94, 7.02, 17.97], [-1.42, 7.02, 17.97], [-2.68, 9.19, 17.97], [-5.36, 9.29, 18.51], [0.0, 6.19, 20.06], [-1.42, 8.49, 20.63], [-3.95, 8.51, 20.6], [-2.7, 6.3, 20.58], [-2.69, 7.76, 21.12], [-0.15, 6.09, 22.41], [8.04, 4.7, 22.63], [-2.72, 7.72, 22.64], [-0.07, 6.09, 23.95], [-1.25, 5.32, 24.55], [1.24, 5.39, 24.4], [-0.04, 7.54, 24.47], [-2.67, 7.76, 25.01], [0.0, 9.29, 7.05], [9.3, 2.27, 7.43], [6.8, 2.28, 7.43], [8.03, 0.1, 7.42], [8.04, 1.55, 7.96], [-0.0, 9.28, 9.36], [5.37, 3.1, 9.37], [8.04, 1.54, 9.5], [-0.0, 9.29, 10.9], [6.78, 3.92, 11.41], [3.94, 3.91, 11.41], [5.36, 1.46, 11.4], [8.04, 1.55, 11.93], [5.36, 3.1, 13.48], [6.62, 0.73, 14.02], [9.47, 0.73, 14.02], [8.04, 3.19, 14.02], [8.04, 4.64, 14.55], [5.36, 3.1, 15.91], [8.04, 1.55, 16.0], [8.04, 4.64, 16.08], [5.36, 3.1, 17.44], [4.11, 2.37, 17.97], [6.62, 2.37, 17.97], [5.36, 4.55, 17.97], [2.68, 4.64, 18.51], [8.04, 1.55, 20.06], [6.67, 3.82, 20.6], [4.15, 3.8, 20.57], [5.46, 1.63, 20.67], [5.41, 3.1, 21.14], [8.0, 1.5, 23.59], [5.49, -0.03, 22.67], [5.42, 3.17, 22.67], [8.03, 1.52, 25.12], [7.07, 0.41, 25.66], [9.48, 1.24, 25.63], [7.57, 2.9, 25.65], [5.16, 3.37, 25.12], [2.68, 4.64, 7.05], [6.62, 6.91, 7.43], [4.12, 6.93, 7.43], [5.35, 4.75, 7.42], [5.36, 6.19, 7.96], [2.68, 4.64, 9.36], [2.68, 7.75, 9.37], [5.36, 6.18, 9.5], [2.68, 4.64, 10.9], [4.1, 8.56, 11.41], [1.26, 8.56, 11.41], [2.68, 6.1, 11.4], [5.36, 6.19, 11.93], [2.68, 7.74, 13.48], [3.94, 5.37, 14.02], [6.79, 5.37, 14.02], [5.36, 7.84, 14.02], [5.36, 9.29, 14.55], [2.68, 7.74, 15.91], [5.36, 6.19, 16.0], [5.36, 9.29, 16.08], [2.68, 7.74, 17.44], [1.42, 7.02, 17.97], [3.94, 7.02, 17.97], [2.68, 9.19, 17.97], [0.0, 9.29, 18.51], [5.36, 6.19, 20.06], [3.91, 8.51, 20.64], [1.41, 8.48, 20.57], [2.68, 6.3, 20.63], [2.66, 7.76, 21.14], [5.28, 6.27, 22.42], [2.75, 4.55, 22.56], [2.57, 7.82, 22.67], [5.32, 6.28, 23.96], [4.09, 5.5, 24.49], [6.59, 5.57, 24.46], [5.24, 7.71, 24.5], [2.55, 7.37, 25.11], [3.42, 2.42, 39.45], [4.19, 0.21, 38.64], [1.89, 0.65, 37.99], [3.42, 2.42, 37.05], [4.19, 0.21, 36.29], [1.89, 0.65, 35.48], [3.42, 2.42, 34.67], [4.19, 0.21, 33.88], [1.89, 0.65, 33.06], [3.42, 2.43, 32.26], [4.2, 0.22, 31.43], [1.89, 0.66, 30.66], [3.43, 2.43, 29.85], [4.19, 0.22, 29.02], [1.82, 0.64, 28.18], [3.4, 2.36, 27.59], [-0.41, 1.1, 39.45], [5.72, 8.17, 38.64], [3.42, 8.62, 37.99], [-0.41, 1.1, 37.05], [5.72, 8.17, 36.29], [3.42, 8.62, 35.48], [-0.41, 1.09, 34.67], [5.72, 8.17, 33.88], [3.42, 8.62, 33.06], [-0.41, 1.09, 32.26], [5.72, 8.18, 31.43], [3.41, 8.62, 30.67], [-0.4, 1.08, 29.81], [5.72, 8.16, 29.02], [3.4, 8.58, 28.24], [10.19, 1.01, 27.43], [-2.71, 7.73, 39.45], [-1.94, 5.52, 38.64], [6.49, 5.96, 37.99], [-2.71, 7.73, 37.05], [-1.94, 5.52, 36.29], [6.49, 5.96, 35.48], [-2.71, 7.73, 34.67], [-1.94, 5.52, 33.88], [6.49, 5.96, 33.06], [-2.71, 7.73, 32.29], [-1.94, 5.51, 31.43], [6.49, 5.96, 30.66], [-2.7, 7.73, 29.93], [-1.92, 5.51, 29.02], [6.55, 5.9, 28.17], [-2.71, 7.73, 27.74], [1.12, 9.06, 39.45], [1.89, 6.85, 38.64], [-0.41, 7.29, 37.99], [1.12, 9.06, 37.05], [1.89, 6.85, 36.29], [-0.41, 7.29, 35.48], [1.12, 9.06, 34.67], [1.89, 6.85, 33.88], [-0.41, 7.29, 33.06], [1.13, 9.06, 32.26], [1.89, 6.85, 31.42], [-0.4, 7.28, 30.66], [1.12, 9.06, 29.81], [1.88, 6.84, 28.98], [-0.39, 7.36, 28.18], [1.13, 9.2, 27.44], [4.19, 6.4, 39.45], [4.96, 4.19, 38.64], [2.66, 4.64, 37.99], [4.19, 6.4, 37.05], [4.96, 4.19, 36.29], [2.66, 4.63, 35.48], [4.19, 6.4, 34.67], [4.96, 4.19, 33.88], [2.66, 4.63, 33.06], [4.19, 6.4, 32.27], [4.96, 4.19, 31.42], [2.66, 4.63, 30.64], [4.19, 6.4, 29.86], [4.96, 4.2, 28.98], [2.66, 4.64, 28.14], [4.27, 6.41, 27.6], [7.25, 3.75, 39.45], [8.02, 1.54, 38.64], [5.72, 1.98, 37.99], [7.25, 3.75, 37.05], [8.02, 1.54, 36.29], [5.72, 1.98, 35.48], [7.25, 3.75, 34.67], [8.02, 1.54, 33.88], [5.72, 1.98, 33.06], [7.26, 3.75, 32.26], [8.02, 1.54, 31.43], [5.73, 1.99, 30.66], [7.26, 3.75, 29.81], [8.02, 1.53, 29.02], [5.71, 2.02, 28.24], [7.4, 3.65, 27.44], [0.36, 5.08, 39.45], [1.13, 2.87, 38.64], [-1.17, 3.31, 37.99], [0.36, 5.08, 37.05], [1.12, 2.87, 36.29], [-1.17, 3.31, 35.48], [0.36, 5.08, 34.67], [1.13, 2.86, 33.88], [-1.17, 3.31, 33.06], [0.36, 5.07, 32.27], [1.12, 2.86, 31.42], [-1.17, 3.29, 30.67], [0.37, 5.07, 29.86], [1.13, 2.86, 28.98], [-1.13, 3.29, 28.24], [0.3, 5.13, 27.61]], "largest_force_eV_per_A": 0.035}, "notes_on_the_results": {"warnings": ["The joined cell has rearranged, moving an atom of O in Sr₃P₂O₈ by 1.2 Å, and another search could end elsewhere."]}, "run_times": ["structure search with the learned potential PET-MAD and D3 (268 atoms): 681 s on 16 vCPUs (Intel Xeon).", "r²SCAN+rVV10 potentials and edges of a bulk crystal in our DFT code (13 atoms): 6 s on 16 vCPUs (AMD EPYC).", "HSE06 band edges of a bulk crystal in our DFT code (13 atoms): 11 s on 16 vCPUs (AMD EPYC).", "r²SCAN+rVV10 relaxation of a slab in our DFT code, 6 runs (112 to 268 atoms): 99 to 3,008 s each on 16 vCPUs (AMD EPYC, Intel Xeon).", "r²SCAN+rVV10 single point of a slab in our DFT code, 2 runs (268 atoms): 452 to 749 s each on 60 vCPUs (Intel Xeon).", "r²SCAN+rVV10 single point of a slab in our DFT code, 3 runs (112 to 156 atoms): 182 to 254 s each on 16 vCPUs (Intel Xeon).", "r²SCAN+rVV10 relaxation of a slab in our DFT code (268 atoms): 4,602 s on 16 vCPUs (Intel Xeon)."]}